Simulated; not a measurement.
{"material": "C2/m As₂Te₃(201) on Fm-3m SrO(100)", "family": "junctions of semiconductors and insulators", "design": {"substrate": "SrO", "film": "As2Te3", "fit": 1}, "method": "One abrupt interface between two stoichiometric slabs in vacuum, at 0 K, with the film strained to the substrate. Indices are on the axes of each space group's standard setting. Each crystal was relaxed beforehand in r²SCAN+rVV10 in VASP. The learned potential PET-MAD ranked its faces and endings, and with D3 chose the arrangement, and but for magnetic metals and some other magnets set the film's thinning and inner displacements and each slab's far face, which DFT holds as they are. r²SCAN+rVV10 in our DFT code (PAW, 480 eV, dipole correction) relaxed up to 6 Å on each side of the interface, and the same atoms of each slab alone, for up to three pairs of endings. The values are those of the pair with the highest work of separation less the cost of its two cuts, which is the potential's less what the bare slabs gain in DFT. Band edges are those of the unstrained bulk crystals in HSE06, plus any spin–orbit shift from r²SCAN in VASP, lined up by the atoms' potentials in each slab's middle, and followed to the interface along any field there.", "check_against_measurements": {"summary": "The valence offsets were compared with published measurements on 103 pairs, whatever face was measured, and the conduction offsets on 40, many of them derived from measured gaps. They were 0.91 and 0.93 eV off (root mean square). Half of the valence offsets were within 0.38 eV, but 19 missed by over 1 eV, and the worst by 3.9 eV. Sorted afterwards, those with a face that is said to be made neutral by a partly filled plane, or with a warning of a field, did no better than predicting no change, and those with a gap of over 6 eV were about 1.2 eV off. The work and the dipole are unchecked. About a fifth of the library was added after this comparison: most of its magnets, ordered alloys and semimetals, every crystal of over 24 atoms, and those with Pr, Nd or a noble gas.", "properties": {"valence offset": {"bar": "missed, with a mean error in a change of 0.92 eV, against a bar of 0.35 and 1.76 for predicting no change", "least_change_taken_as_resolved": "0.95 eV"}, "conduction offset": {"bar": "missed, with a mean error in a change of 0.70 eV, against a bar of 0.35 and 1.42 for predicting no change", "least_change_taken_as_resolved": "0.95 eV"}}}, "known_limit": "Our DFT code often warns that a k-mesh, which is shifted off Γ, lacks the crystal's symmetry. For 107 bulk crystals with that warning, the HSE06 gaps were within 0.1 eV of VASP's. Its effect on the slabs is untested.", "warnings": ["Spin–orbit coupling may close or invert As₂Te₃'s gap, which these edges don't allow for, so they may be out by a few tenths of an eV.", "Nothing tests how far the two crystals would react in time, or whether this interface could be grown. Other faces, endings or oxygen contents can give very different values."], "substrate": {"formula": "SrO", "space_group": "Fm-3m", "lattice_lengths_A": [5.149, 5.149, 5.149], "face": "(100)", "cells_in_the_ending": 1, "outer_planes_before_relaxing": "SrO, SrO at 2.6 Å", "on_the_relaxed_bare_face": "each element's outermost atom lies at a depth of 0.0 Å for Sr and 0.1 Å for O", "hse06_gap_eV": 4.77, "r2scan_rvv10_gap_without_spin_orbit_coupling_eV": 3.75, "spin_orbit_coupling_included": true, "bare_ionisation_energy_eV": 4.81, "bare_electron_affinity_eV": 0.04}, "film": {"formula": "As2Te3", "space_group": "C2/m", "lattice_lengths_A": [14.653, 4.022, 10.022], "face": "(201)", "cells_in_the_ending": 1, "outer_planes_before_relaxing": "Te, Te at 0.6 Å, AsTe at 1.3 Å, As at 1.9 Å", "on_the_relaxed_bare_face": "each element's outermost atom lies at a depth of 0.0 Å for Te and 1.3 Å for As", "note": "The lattice lengths are the unstrained crystal's, and the bare levels the strained film's.", "hse06_gap_eV": 0.67, "r2scan_rvv10_gap_without_spin_orbit_coupling_eV": 0.57, "spin_orbit_coupling_included": true, "bare_ionisation_energy_eV": 5.02, "bare_electron_affinity_eV": 4.35}, "fit": "2 cells of As₂Te₃(201) on 8 of SrO(100), with [010] along [01-3], in 106.0 Å² and 192 atoms; the film is strained by +2.8% and −0.4% in the plane and −0.5% along its normal", "values": {"valence_offset_eV": 0.63, "conduction_offset_eV": -3.48, "work_of_separation_J_per_m2": 0.32, "shortest_distance_across_A": 2.85, "interface_dipole_eV": 0.84, "alignment": "straddling (type I), with the lower conduction edge in As₂Te₃ and the higher valence edge in As₂Te₃"}, "standard_errors": {}, "definitions": {"valence_offset_eV": "The film's valence edge less the substrate's.", "conduction_offset_eV": "The film's conduction edge less the substrate's.", "work_of_separation_J_per_m2": "The energy to part the interface into two relaxed slabs, with the film still strained.", "shortest_distance_across_A": "The shortest distance between an atom of the substrate and one of the film.", "interface_dipole_eV": "How far joining raises the film's levels against the substrate's, from where a common vacuum level puts them."}, "search": ["the learned potential PET-MAD, with D3's dispersion, relaxed 32 placings, and has a work of separation of 0.48 J/m² for this one", "SrO ends, before relaxing and in one cell of its face, in SrO, SrO at 2.6 Å", "As₂Te₃ ends, before relaxing and in one cell of its face, in Te, Te at 0.6 Å, AsTe at 1.3 Å, As at 1.9 Å"], "other_endings": [], "bonding": "shortest distance across 2.85 Å (Te–O, the film's atom first); contacts within 1.17 times their covalent radii and 0.7 Å of both atoms' shortest: Te–Sr 4.7 per nm² at 3.36–3.78 Å", "structure": {"cell_A": [[3.641, 7.282, 0.0], [-10.922, 7.282, 0.0], [0.0, 0.0, 53.76]], "symbols": "Sr O Sr O Sr O Sr O Sr O Sr O Sr O Sr O Sr O Sr O Sr O Sr O Sr O Sr O Sr O Sr O Sr O Sr O Sr O Sr O Sr O Sr O Sr O Sr O Sr O Sr O Sr O Sr O Sr O Sr O Sr O Sr O Sr O Sr O Sr O Sr O Sr O Sr O Sr O Sr O Sr O Sr O Sr O Sr O Sr O Sr O Sr O Sr O Sr O Sr O Sr O Sr O Sr O Sr O Sr O Sr O Te Te As Te As As Te As Te Te Te Te As Te As As Te As Te Te Te Te As Te As As Te As Te Te Te Te As Te As As Te As Te Te Te Te As Te As As Te As Te Te Te Te As Te As As Te As Te Te Te Te As Te As As Te As Te Te Te Te As Te As As Te As Te Te", "substrate_atoms": 112, "positions_from_the_learned_potential_A": [[-7.28, 7.28, 7.24], [-5.46, 9.1, 7.31], [-5.46, 9.1, 9.79], [-7.28, 7.28, 9.79], [-7.28, 7.28, 12.37], [-5.46, 9.1, 12.37], [-5.46, 9.1, 14.94], [-7.28, 7.28, 14.94], [-7.28, 7.28, 17.52], [-5.46, 9.1, 17.52], [-5.47, 9.11, 20.1], [-7.29, 7.29, 20.07], [-7.29, 7.28, 22.69], [-5.44, 9.12, 22.53], [-7.28, 10.92, 7.24], [-5.46, 12.74, 7.31], [-5.46, 12.74, 9.79], [-7.28, 10.92, 9.79], [-7.28, 10.92, 12.37], [-5.46, 12.74, 12.37], [-5.46, 12.74, 14.94], [-7.28, 10.92, 14.94], [-7.28, 10.92, 17.52], [-5.46, 12.74, 17.52], [-5.47, 12.75, 20.11], [-7.28, 10.93, 20.09], [-7.27, 10.92, 22.76], [-5.47, 12.76, 22.55], [-3.64, 3.64, 7.24], [-1.82, 5.46, 7.31], [-1.82, 5.46, 9.79], [-3.64, 3.64, 9.79], [-3.64, 3.64, 12.37], [-1.82, 5.46, 12.37], [-1.82, 5.46, 14.94], [-3.64, 3.64, 14.94], [-3.64, 3.64, 17.52], [-1.82, 5.46, 17.52], [-1.8, 5.46, 20.1], [-3.63, 3.65, 20.07], [-3.62, 3.63, 22.65], [-1.8, 5.46, 22.56], [-3.64, 7.28, 7.24], [-1.82, 9.1, 7.31], [-1.82, 9.1, 9.79], [-3.64, 7.28, 9.79], [-3.64, 7.28, 12.37], [-1.82, 9.1, 12.37], [-1.82, 9.1, 14.94], [-3.64, 7.28, 14.94], [-3.64, 7.28, 17.52], [-1.82, 9.1, 17.52], [-1.82, 9.1, 20.08], [-3.63, 7.28, 20.07], [-3.64, 7.26, 22.64], [-1.77, 9.11, 22.49], [-3.64, 10.92, 7.24], [-5.46, 5.46, 7.31], [-5.46, 5.46, 9.79], [-3.64, 10.92, 9.79], [-3.64, 10.92, 12.37], [-5.46, 5.46, 12.37], [-5.46, 5.46, 14.94], [-3.64, 10.92, 14.94], [-3.64, 10.92, 17.52], [-5.46, 5.46, 17.52], [-5.47, 5.46, 20.08], [-3.64, 10.92, 20.07], [-3.63, 10.93, 22.68], [-5.5, 5.48, 22.49], [3.64, 7.28, 7.24], [-9.1, 9.1, 7.31], [-9.1, 9.1, 9.79], [-0.0, 0.0, 9.79], [0.0, 0.0, 12.37], [-9.1, 9.1, 12.37], [-9.1, 9.1, 14.94], [0.0, 0.0, 14.94], [0.0, 0.0, 17.52], [-9.1, 9.1, 17.52], [-9.1, 9.11, 20.12], [0.0, 0.01, 20.09], [0.0, 0.01, 22.75], [-9.1, 9.12, 22.58], [-0.0, 3.64, 7.24], [1.82, 5.46, 7.31], [1.82, 5.46, 9.79], [-0.0, 3.64, 9.79], [-0.0, 3.64, 12.37], [1.82, 5.46, 12.37], [1.82, 5.46, 14.94], [-0.0, 3.64, 14.94], [-0.0, 3.64, 17.52], [1.82, 5.46, 17.52], [1.83, 5.46, 20.14], [0.01, 3.64, 20.1], [0.0, 3.64, 22.76], [1.84, 5.47, 22.6], [-0.0, 7.28, 7.24], [-1.82, 1.82, 7.31], [-1.82, 1.82, 9.79], [-0.0, 7.28, 9.79], [-0.0, 7.28, 12.37], [-1.82, 1.82, 12.37], [-1.82, 1.82, 14.94], [-0.0, 7.28, 14.94], [-0.0, 7.28, 17.52], [-1.82, 1.82, 17.52], [-1.81, 1.81, 20.12], [0.01, 7.28, 20.09], [-0.0, 7.29, 22.72], [-1.81, 1.83, 22.58], [-7.61, 9.04, 46.52], [-3.64, 9.41, 45.98], [3.1, 6.4, 45.23], [-1.24, 6.0, 45.3], [-5.81, 10.43, 44.69], [-3.87, 7.24, 44.12], [-8.38, 11.68, 43.51], [0.02, 7.63, 43.55], [-6.02, 8.27, 42.82], [-2.04, 8.64, 42.25], [-0.02, 5.41, 40.94], [-6.94, 13.08, 40.31], [-2.12, 6.42, 39.71], [-4.58, 9.69, 39.56], [1.77, 6.82, 39.05], [-7.18, 10.95, 38.46], [-0.82, 8.08, 37.93], [-5.13, 7.72, 37.78], [1.52, 4.69, 37.2], [-7.24, 8.72, 36.57], [-3.36, 9.19, 35.29], [-1.17, 5.94, 34.66], [-5.46, 10.2, 34.06], [3.0, 6.19, 33.91], [-3.39, 6.96, 33.4], [0.4, 7.45, 32.81], [-5.98, 8.22, 32.28], [-8.46, 11.5, 32.13], [-1.82, 8.47, 31.55], [0.34, 5.22, 30.92], [-6.79, 12.98, 29.55], [-4.61, 9.72, 29.11], [2.12, 6.72, 28.19], [-2.14, 6.32, 28.45], [-6.7, 10.79, 27.72], [-4.72, 7.57, 27.3], [1.61, 4.66, 26.41], [-0.88, 7.95, 26.72], [-6.9, 8.53, 25.94], [-3.0, 8.9, 25.53], [-5.79, 12.68, 46.52], [-5.46, 5.77, 45.98], [1.28, 2.76, 45.23], [-3.06, 2.35, 45.3], [-7.63, 6.79, 44.69], [-2.05, 10.88, 44.12], [-10.2, 8.04, 43.51], [-1.8, 3.99, 43.55], [-4.2, 11.91, 42.82], [-3.86, 5.0, 42.25], [-1.84, 1.77, 40.94], [-8.76, 9.44, 40.31], [-3.94, 2.78, 39.71], [-6.4, 6.05, 39.56], [-0.06, 3.18, 39.05], [-9.0, 7.31, 38.46], [-2.65, 4.44, 37.93], [-3.31, 11.36, 37.78], [-0.31, 1.05, 37.2], [-5.42, 12.36, 36.57], [-5.18, 5.55, 35.29], [-2.99, 2.3, 34.66], [-7.28, 6.56, 34.06], [1.18, 2.55, 33.91], [-1.57, 10.6, 33.4], [-1.42, 3.81, 32.81], [-4.16, 11.87, 32.28], [-10.29, 7.86, 32.13], [-3.64, 4.83, 31.55], [-1.48, 1.58, 30.92], [-8.57, 9.34, 29.53], [-6.46, 6.06, 29.14], [0.33, 3.1, 28.2], [-0.35, 9.93, 28.46], [-8.53, 7.13, 27.72], [-2.95, 11.23, 27.32], [-0.22, 1.05, 26.46], [-2.71, 4.29, 26.76], [-5.07, 12.18, 25.87], [-4.75, 5.24, 25.46]], "relaxed_positions_A": [[-7.28, 7.28, 7.24], [-5.46, 9.1, 7.31], [-5.46, 9.1, 9.79], [-7.28, 7.28, 9.79], [-7.28, 7.28, 12.37], [-5.46, 9.1, 12.37], [-5.46, 9.1, 14.94], [-7.28, 7.28, 14.94], [-7.28, 7.28, 17.52], [-5.46, 9.1, 17.52], [-5.47, 9.1, 20.08], [-7.28, 7.28, 20.11], [-7.3, 7.3, 22.64], [-5.44, 9.1, 22.55], [-7.28, 10.92, 7.24], [-5.46, 12.74, 7.31], [-5.46, 12.74, 9.79], [-7.28, 10.92, 9.79], [-7.28, 10.92, 12.37], [-5.46, 12.74, 12.37], [-5.46, 12.74, 14.94], [-7.28, 10.92, 14.94], [-7.28, 10.92, 17.52], [-5.46, 12.74, 17.52], [-5.47, 12.75, 20.09], [-7.28, 10.92, 20.12], [-7.28, 10.92, 22.69], [-5.47, 12.75, 22.56], [-3.64, 3.64, 7.24], [-1.82, 5.46, 7.31], [-1.82, 5.46, 9.79], [-3.64, 3.64, 9.79], [-3.64, 3.64, 12.37], [-1.82, 5.46, 12.37], [-1.82, 5.46, 14.94], [-3.64, 3.64, 14.94], [-3.64, 3.64, 17.52], [-1.82, 5.46, 17.52], [-1.8, 5.45, 20.08], [-3.64, 3.64, 20.1], [-3.59, 3.59, 22.61], [-1.81, 5.45, 22.55], [-3.64, 7.28, 7.24], [-1.82, 9.1, 7.31], [-1.82, 9.1, 9.79], [-3.64, 7.28, 9.79], [-3.64, 7.28, 12.37], [-1.82, 9.1, 12.37], [-1.82, 9.1, 14.94], [-3.64, 7.28, 14.94], [-3.64, 7.28, 17.52], [-1.82, 9.1, 17.52], [-1.81, 9.09, 20.07], [-3.64, 7.27, 20.09], [-3.62, 7.25, 22.58], [-1.79, 9.1, 22.52], [-3.64, 10.92, 7.24], [-5.46, 5.46, 7.31], [-5.46, 5.46, 9.79], [-3.64, 10.92, 9.79], [-3.64, 10.92, 12.37], [-5.46, 5.46, 12.37], [-5.46, 5.46, 14.94], [-3.64, 10.92, 14.94], [-3.64, 10.92, 17.52], [-5.46, 5.46, 17.52], [-5.46, 5.45, 20.07], [-3.64, 10.92, 20.1], [-3.65, 10.92, 22.62], [-5.5, 5.47, 22.57], [3.64, 7.28, 7.24], [-9.1, 9.1, 7.31], [-9.1, 9.1, 9.79], [-0.0, 0.0, 9.79], [0.0, 0.0, 12.37], [-9.1, 9.1, 12.37], [-9.1, 9.1, 14.94], [0.0, 0.0, 14.94], [0.0, 0.0, 17.52], [-9.1, 9.1, 17.52], [-9.1, 9.11, 20.1], [0.0, -0.0, 20.12], [-0.0, 0.0, 22.68], [-9.11, 9.11, 22.58], [-0.0, 3.64, 7.24], [1.82, 5.46, 7.31], [1.82, 5.46, 9.79], [-0.0, 3.64, 9.79], [0.0, 3.64, 12.37], [1.82, 5.46, 12.37], [1.82, 5.46, 14.94], [0.0, 3.64, 14.94], [0.0, 3.64, 17.52], [1.82, 5.46, 17.52], [1.83, 5.45, 20.11], [0.01, 3.64, 20.12], [0.0, 3.64, 22.68], [1.83, 5.45, 22.59], [-0.0, 7.28, 7.24], [-1.82, 1.82, 7.31], [-1.82, 1.82, 9.79], [-0.0, 7.28, 9.79], [0.0, 7.28, 12.37], [-1.82, 1.82, 12.37], [-1.82, 1.82, 14.94], [0.0, 7.28, 14.94], [0.0, 7.28, 17.52], [-1.82, 1.82, 17.52], [-1.81, 1.81, 20.09], [0.01, 7.27, 20.12], [0.01, 7.26, 22.67], [-1.82, 1.81, 22.56], [-7.59, 9.04, 46.54], [-3.62, 9.42, 45.99], [3.12, 6.4, 45.24], [-1.22, 6.0, 45.32], [-5.79, 10.44, 44.71], [-3.85, 7.25, 44.13], [-8.36, 11.68, 43.52], [0.04, 7.64, 43.56], [-6.0, 8.27, 42.83], [-2.02, 8.65, 42.27], [-0.0, 5.42, 40.95], [-6.92, 13.08, 40.32], [-2.1, 6.43, 39.72], [-4.56, 9.69, 39.57], [1.79, 6.83, 39.06], [-7.16, 10.96, 38.48], [-0.8, 8.09, 37.94], [-5.11, 7.73, 37.79], [1.54, 4.7, 37.21], [-7.22, 8.72, 36.58], [-3.34, 9.2, 35.3], [-1.15, 5.94, 34.67], [-5.44, 10.21, 34.07], [3.02, 6.19, 33.92], [-3.37, 6.97, 33.41], [0.42, 7.46, 32.82], [-5.96, 8.23, 32.29], [-8.44, 11.51, 32.14], [-1.8, 8.48, 31.56], [0.36, 5.22, 30.93], [-6.76, 12.97, 29.58], [-4.58, 9.71, 29.04], [2.14, 6.72, 28.26], [-2.26, 6.4, 28.51], [-6.71, 10.82, 27.73], [-4.73, 7.64, 27.21], [1.67, 4.67, 26.47], [-0.93, 7.98, 26.77], [-6.94, 8.59, 25.91], [-2.99, 8.88, 25.45], [-5.77, 12.68, 46.54], [-5.44, 5.78, 45.99], [1.3, 2.76, 45.24], [-3.04, 2.36, 45.32], [-7.61, 6.8, 44.71], [-2.03, 10.89, 44.13], [-10.18, 8.04, 43.52], [-1.78, 4.0, 43.56], [-4.18, 11.91, 42.83], [-3.84, 5.01, 42.27], [-1.82, 1.77, 40.95], [-8.74, 9.44, 40.32], [-3.92, 2.79, 39.72], [-6.38, 6.05, 39.57], [-0.04, 3.19, 39.06], [-8.98, 7.32, 38.48], [-2.63, 4.45, 37.94], [-3.29, 11.37, 37.79], [-0.29, 1.06, 37.21], [-5.4, 12.36, 36.58], [-5.16, 5.56, 35.3], [-2.97, 2.3, 34.67], [-7.26, 6.57, 34.07], [1.2, 2.55, 33.92], [-1.55, 10.61, 33.41], [-1.4, 3.82, 32.82], [-4.14, 11.87, 32.29], [-10.27, 7.87, 32.14], [-3.62, 4.84, 31.56], [-1.46, 1.58, 30.93], [-8.56, 9.33, 29.57], [-6.44, 6.04, 29.1], [0.34, 3.09, 28.26], [-0.47, 10.02, 28.5], [-8.51, 7.16, 27.73], [-2.97, 11.28, 27.26], [-0.15, 1.04, 26.51], [-2.8, 4.35, 26.78], [-5.14, 12.23, 25.85], [-4.8, 5.23, 25.32]], "largest_force_eV_per_A": 0.064}, "run_times": ["structure search with the learned potential PET-MAD and D3 (192 atoms): 232 s on 16 vCPUs (Intel Xeon).", "r²SCAN+rVV10 potentials and edges of a bulk crystal in our DFT code, 2 runs (2 to 10 atoms): 6 s each on 16 vCPUs (AMD EPYC, Intel Xeon).", "HSE06 band edges of a bulk crystal in our DFT code, 2 runs (2 to 10 atoms): 6 to 19 s each on 16 vCPUs (AMD EPYC, Intel Xeon).", "r²SCAN+rVV10 relaxation of a slab in our DFT code, 3 runs (80 to 192 atoms): 45 to 1,419 s each on 16 vCPUs (AMD EPYC).", "r²SCAN+rVV10 single point of a slab in our DFT code, 3 runs (80 to 192 atoms): 57 to 820 s each on 16 vCPUs (AMD EPYC, Intel Xeon)."]}